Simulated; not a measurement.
{"property": "wetting of a surface by a metal: the energies of its first pseudomorphic layers", "metal": "Zn", "substrate": "Ru(0001)", "series": ["Whole layers on Ru(0001), by the metal", "Whole layers of Zn, by the substrate"], "slab": "The slab was cut from the bulk crystal, and its lowest 2 atoms are held. Its cell has 8 atoms.", "method": "Plane-wave PAW DFT, with a dipole correction, a 18×18 k-mesh and 0.15 eV of Gaussian smearing, from which the energies are extrapolated to none. r²SCAN+rVV10 (cutoff 450 eV) chose the structures. PBEsol (420 eV), rev-vdW-DF2 (420 eV) and RPBE (420 eV) relaxed those again wherever they give a value, with no wider search. Each of these has its own lattice constant, with r²SCAN+rVV10's c/a. In the DFT code each final energy had a search for lower electronic states with collinear spins, which doesn't try every magnetic order. There is no spin–orbit, zero-point or thermal term, and no vibrations were calculated. The free atom is in each method's lowest state, which needn't be the real atom's.", "search": "Each layer has one atom in the face's smallest cell. It was relaxed from each deep hollow of the best stack so far. Each method then relaxed the best again from a shifted start with no symmetry, while the other places may be saddles. The buried layer began as the first, with its atom and the substrate's top one swapped. The face's smallest cell allows nothing with a longer period, such as a slightly denser or looser layer, a dislocation, a ripple, or an alloy or antiferromagnetic order within a layer, any of which could lie lower. The clean face is unreconstructed too, which favours wetting where the real one reconstructs.", "definitions": "A layer's energy is the best stack's with it less the best without it, for each atom, over the unstrained bulk metal. If the first is negative, a whole layer is lower than large islands on this bare surface, so the metal wets it in equilibrium. If it's positive, this pseudomorphic layer alone doesn't wet.", "known_errors": "This method missed our own mark against measurements. In r²SCAN+rVV10 the first layer's sign gave the observed growth in 29 of 35 pairs, and wrongly said 'wets' in 1 and 'does not wet' in 5, while guessing that metals alone are wetted gets 29. Most of the latter misses are cobalt's. Real growth needn't be in equilibrium, and no nitride or carbide was among those pairs. On twelve of their own faces, metals' layers, which should be zero, were within 0.04 eV of it (about 1% of their cohesive energies). The smallest cell can hold a layer that isn't stable. Growing a stack layer by layer can miss a lower one. ", "layers'_energies_over_the_bulk_metal_eV": {"layer 1": {"r²SCAN+rVV10": -0.83, "PBEsol": -0.8, "rev-vdW-DF2": -0.8, "RPBE": -0.72}, "layer 2": {"r²SCAN+rVV10": -0.14, "PBEsol": -0.12, "rev-vdW-DF2": -0.12, "RPBE": -0.12}, "layer 3": {"r²SCAN+rVV10": -0.06, "PBEsol": -0.05, "rev-vdW-DF2": -0.05, "RPBE": -0.05}}, "agreement_on_the_sign": {"layer 1": "all 4 methods agree", "layer 2": "all 4 methods agree", "layer 3": "all 4 methods agree"}, "first_layer's_change_of_the_surface_energy_J_per_m2": {"r²SCAN+rVV10": -2.11, "PBEsol": -2.05, "rev-vdW-DF2": -2.01, "RPBE": -1.77}, "first_layer's_binding_against_free_atoms_eV": {"r²SCAN+rVV10": 2.51, "PBEsol": 2.39, "rev-vdW-DF2": 1.9, "RPBE": 1.46}, "first_layer_buried_under_the_substrate's_top_layer_over_lying_on_it_eV": {"r²SCAN+rVV10": 0.92, "PBEsol": 1.01, "rev-vdW-DF2": 1.0, "RPBE": 0.9}, "free_atom's_unpaired_electrons": {"r²SCAN+rVV10": 0.0, "PBEsol": 0.0, "rev-vdW-DF2": 0.0, "RPBE": 0.0}, "bulk_metal_cohesive_energy_eV": {"r²SCAN+rVV10": 1.69, "PBEsol": 1.58, "rev-vdW-DF2": 1.1, "RPBE": 0.74}, "in_r²SCAN+rVV10": {"surface_cell_ang": [[2.697, 0.0], [1.348, 2.335]], "bulk_metal": "hcp, with a = 2.594 Å and c = 4.880 Å", "principal_strains_of_the_layers_percent": {"against its own hcp (0001)": [3.9, 3.9], "against fcc (111) at the same volume per atom": [-0.8, -0.8]}, "clean_slab": {"work_function_eV": 5.11}, "with 1 layer": {"neighbours_beneath_from_the_first_layer_up": ["3 Ru at 2.67 Å, and straight above Ru at a depth of 4.25 Å"], "top_layer's_other_places_over_this_one_eV": {"3 Ru at 2.68 Å": 0.0}, "bader_charges_from_the_first_layer_up_e": [0.1], "Hirshfeld_moments_from_the_first_layer_up_muB": [0.0], "work_function_eV": 4.69, "atoms_ang": ["Ru 0.000 0.000 2.000", "Ru 2.697 1.557 4.127", "Ru 0.000 0.000 6.243", "Ru 2.697 1.557 8.380", "Ru 0.000 0.000 10.506", "Ru 2.697 1.557 12.642", "Ru 0.000 0.000 14.764", "Ru 2.697 1.557 16.843", "Zn 4.045 2.335 19.012"]}, "with 2 layers": {"neighbours_beneath_from_the_first_layer_up": ["3 Ru at 2.66 Å, and straight above Ru at a depth of 4.24 Å", "3 Zn at 2.77 Å, and straight above Ru at a depth of 4.45 Å"], "top_layer's_other_places_over_this_one_eV": {"3 Zn at 2.80 Å": 0.05}, "bader_charges_from_the_first_layer_up_e": [0.1, 0.0], "Hirshfeld_moments_from_the_first_layer_up_muB": [0.0, 0.0], "work_function_eV": 4.61, "atoms_ang": ["Ru 0.000 0.000 2.000", "Ru 2.697 1.557 4.127", "Ru 0.000 0.000 6.243", "Ru 2.697 1.557 8.380", "Ru 0.000 0.001 10.505", "Ru 2.697 1.558 12.645", "Ru 0.000 0.001 14.763", "Ru 2.697 1.558 16.840", "Zn 4.045 2.338 19.001", "Zn 6.742 3.897 21.294"]}, "with 3 layers": {"neighbours_beneath_from_the_first_layer_up": ["3 Ru at 2.66 Å, and straight above Ru at a depth of 4.23 Å", "3 Zn at 2.71 Å, and straight above Ru at a depth of 4.38 Å", "3 Zn at 2.79 Å, and straight above Zn at a depth of 4.54 Å"], "top_layer's_other_places_over_this_one_eV": {"3 Zn at 2.81 Å": 0.03}, "bader_charges_from_the_first_layer_up_e": [0.11, -0.03, 0.02], "Hirshfeld_moments_from_the_first_layer_up_muB": [0.0, 0.0, 0.0], "work_function_eV": 4.48, "atoms_ang": ["Ru 0.000 0.000 2.000", "Ru 2.697 1.557 4.127", "Ru 0.000 0.000 6.243", "Ru 2.697 1.558 8.380", "Ru 0.000 0.001 10.504", "Ru 2.697 1.558 12.644", "Ru 0.000 0.000 14.761", "Ru 2.697 1.556 16.837", "Zn 4.045 2.333 18.992", "Zn 6.742 3.887 21.214", "Zn 8.090 4.666 23.530"]}, "with the buried layer": {"top_atoms_ang": ["Ru 2.697 1.558 12.632", "Ru 0.000 0.002 14.706", "Zn 2.697 1.559 16.900", "Ru 4.045 2.337 19.012"]}}, "run_times": ["r²SCAN+rVV10 relaxation of a bulk metal in the DFT code, 2 runs (2 atoms): 10 to 12 s each on 8 vCPUs (AMD EPYC).", "r²SCAN+rVV10 relaxation of a clean slab (8 atoms): 75 s on 16 vCPUs (AMD EPYC).", "r²SCAN+rVV10 relaxation of whole layers, with the search for lower states, in the DFT code, 8 runs (9 to 11 atoms): 152 to 604 s each on 8 vCPUs (AMD EPYC).", "r²SCAN+rVV10 relaxation of whole layers from a shifted start, with no symmetry, in the DFT code, 4 runs (9 to 11 atoms): 61 to 133 s each on 8 vCPUs (AMD EPYC).", "PBEsol relaxation of a bulk metal in the DFT code, 2 runs (2 atoms): 8 s each on 8 vCPUs (AMD EPYC).", "PBEsol relaxation of a clean slab (8 atoms): 5 s on 16 vCPUs (AMD EPYC).", "PBEsol relaxation of whole layers, with the search for lower states, in the DFT code, 4 runs (9 to 11 atoms): 108 to 176 s each on 8 vCPUs (AMD EPYC).", "PBEsol relaxation of whole layers from a shifted start, with no symmetry, in the DFT code, 4 runs (9 to 11 atoms): 37 to 44 s each on 8 vCPUs (AMD EPYC).", "rev-vdW-DF2 relaxation of a bulk metal in the DFT code, 2 runs (2 atoms): 9 to 12 s each on 8 vCPUs (AMD EPYC).", "rev-vdW-DF2 relaxation of a clean slab (8 atoms): 6 s on 16 vCPUs (AMD EPYC).", "rev-vdW-DF2 relaxation of whole layers, with the search for lower states, in the DFT code, 4 runs (9 to 11 atoms): 135 to 297 s each on 8 vCPUs (AMD EPYC).", "rev-vdW-DF2 relaxation of whole layers from a shifted start, with no symmetry, in the DFT code, 4 runs (9 to 11 atoms): 32 to 58 s each on 8 vCPUs (AMD EPYC).", "RPBE relaxation of a bulk metal in the DFT code, 2 runs (2 atoms): 8 s each on 8 vCPUs (AMD EPYC).", "RPBE relaxation of a clean slab (8 atoms): 5 s on 16 vCPUs (AMD EPYC).", "RPBE relaxation of whole layers, with the search for lower states, in the DFT code, 4 runs (9 to 11 atoms): 66 to 103 s each on 8 vCPUs (AMD EPYC).", "RPBE relaxation of whole layers from a shifted start, with no symmetry, in the DFT code, 4 runs (9 to 11 atoms): 39 to 104 s each on 8 vCPUs (AMD EPYC).", "r²SCAN+rVV10 single point of a clean slab, with the search for lower states, in the DFT code (8 atoms): 68 s on 16 vCPUs (AMD EPYC).", "r²SCAN+rVV10 states of a free atom in the DFT code (1 atoms): 23 s on 8 vCPUs (AMD EPYC).", "PBEsol single point of a clean slab, with the search for lower states, in the DFT code (8 atoms): 31 s on 16 vCPUs (AMD EPYC).", "PBEsol states of a free atom in the DFT code (1 atoms): 11 s on 8 vCPUs (AMD EPYC).", "rev-vdW-DF2 single point of a clean slab, with the search for lower states, in the DFT code (8 atoms): 32 s on 16 vCPUs (AMD EPYC).", "rev-vdW-DF2 states of a free atom in the DFT code (1 atoms): 14 s on 8 vCPUs (AMD EPYC).", "RPBE single point of a clean slab, with the search for lower states, in the DFT code (8 atoms): 35 s on 16 vCPUs (AMD EPYC).", "RPBE states of a free atom in the DFT code (1 atoms): 7 s on 8 vCPUs (AMD EPYC)."]}